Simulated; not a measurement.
{"material": "P3₁21 Te(10-10) on C2/m SrBi₂O₄(100)", "family": "junctions of semiconductors and insulators", "design": {"substrate": "SrBi2O4", "film": "Te", "fit": 1}, "method": "One abrupt interface between two stoichiometric slabs in vacuum, at 0 K, with the film strained to the substrate. Indices are on the axes of each space group's standard setting. Each crystal was relaxed beforehand in r²SCAN+rVV10 in VASP. The learned potential PET-MAD ranked its faces and endings, and with D3 chose the arrangement, and but for magnetic metals and some other magnets set the film's thinning and inner displacements and each slab's far face, which DFT holds as they are. r²SCAN+rVV10 in our DFT code (PAW, 480 eV, dipole correction) relaxed up to 6 Å on each side of the interface, and the same atoms of each slab alone, for up to three pairs of endings. The values are those of the pair with the highest work of separation less the cost of its two cuts, which is the potential's less what the bare slabs gain in DFT. Band edges are those of the unstrained bulk crystals in HSE06, plus any spin–orbit shift from r²SCAN in VASP, lined up by the atoms' potentials in each slab's middle, and followed to the interface along any field there.", "check_against_measurements": {"summary": "The valence offsets were compared with published measurements on 103 pairs, whatever face was measured, and the conduction offsets on 40, many of them derived from measured gaps. They were 0.91 and 0.93 eV off (root mean square). Half of the valence offsets were within 0.38 eV, but 19 missed by over 1 eV, and the worst by 3.9 eV. Sorted afterwards, those with a face that is said to be made neutral by a partly filled plane, or with a warning of a field, did no better than predicting no change, and those with a gap of over 6 eV were about 1.2 eV off. The work and the dipole are unchecked. About a fifth of the library was added after this comparison: most of its magnets, ordered alloys and semimetals, every crystal of over 24 atoms, and those with Pr, Nd or a noble gas.", "properties": {"valence offset": {"bar": "missed, with a mean error in a change of 0.92 eV, against a bar of 0.35 and 1.76 for predicting no change", "least_change_taken_as_resolved": "0.95 eV"}, "conduction offset": {"bar": "missed, with a mean error in a change of 0.70 eV, against a bar of 0.35 and 1.42 for predicting no change", "least_change_taken_as_resolved": "0.95 eV"}}}, "known_limit": "Our DFT code often warns that a k-mesh, which is shifted off Γ, lacks the crystal's symmetry. For 107 bulk crystals with that warning, the HSE06 gaps were within 0.1 eV of VASP's. Its effect on the slabs is untested.", "warnings": ["Nothing tests how far the two crystals would react in time, or whether this interface could be grown. Other faces, endings or oxygen contents can give very different values."], "substrate": {"formula": "SrBi2O4", "space_group": "C2/m", "lattice_lengths_A": [19.207, 4.337, 6.036], "face": "(100)", "cells_in_the_ending": 1, "outer_planes_before_relaxing": "BiO₂, Bi at 0.4 Å, O at 1.9 Å, O at 2.5 Å", "on_the_relaxed_bare_face": "each element's outermost atom lies at a depth of 0.0 Å for Bi, 0.3 Å for O and 3.1 Å for Sr", "hse06_gap_eV": 3.53, "r2scan_rvv10_gap_without_spin_orbit_coupling_eV": 2.99, "spin_orbit_coupling_included": true, "bare_ionisation_energy_eV": 5.38, "bare_electron_affinity_eV": 1.85}, "film": {"formula": "Te", "space_group": "P3_121", "lattice_lengths_A": [4.467, 4.467, 5.95], "face": "(10-10)", "cells_in_the_ending": 1, "outer_planes_before_relaxing": "Te, Te at 1.0 Å, Te at 2.1 Å", "note": "The lattice lengths are the unstrained crystal's, and the bare levels the strained film's.", "hse06_gap_eV": 0.41, "r2scan_rvv10_gap_without_spin_orbit_coupling_eV": 0.34, "spin_orbit_coupling_included": true, "bare_ionisation_energy_eV": 4.7, "bare_electron_affinity_eV": 4.29}, "fit": "1 cell of Te(10-10) on 1 of SrBi₂O₄(100), with [1-210] along [010], in 26.2 Å² and 46 atoms; the film is strained by +1.4% and −2.9% in the plane and +0.2% along its normal", "values": {"valence_offset_eV": 1.11, "conduction_offset_eV": -2.01, "work_of_separation_J_per_m2": 0.34, "shortest_distance_across_A": 3.33, "interface_dipole_eV": 0.42, "alignment": "straddling (type I), with the lower conduction edge in Te and the higher valence edge in Te"}, "standard_errors": {}, "definitions": {"valence_offset_eV": "The film's valence edge less the substrate's.", "conduction_offset_eV": "The film's conduction edge less the substrate's.", "work_of_separation_J_per_m2": "The energy to part the interface into two relaxed slabs, with the film still strained.", "shortest_distance_across_A": "The shortest distance between an atom of the substrate and one of the film.", "interface_dipole_eV": "How far joining raises the film's levels against the substrate's, from where a common vacuum level puts them."}, "search": ["the learned potential PET-MAD, with D3's dispersion, relaxed 32 placings, and has a work of separation of 0.30 J/m² for this one", "SrBi₂O₄ ends, before relaxing and in one cell of its face, in BiO₂, Bi at 0.4 Å, O at 1.9 Å, O at 2.5 Å", "Te ends, before relaxing and in one cell of its face, in Te, Te at 1.0 Å, Te at 2.1 Å", "Te is chiral, and the search may have laid it in either hand"], "other_endings": [], "bonding": "shortest distance across 3.33 Å (Te–O, the film's atom first); contacts within 1.17 times their covalent radii and 0.7 Å of both atoms' shortest: none", "structure": {"cell_A": [[4.337, 0.0, 0.0], [0.0, 6.036, 0.0], [0.0, 0.0, 53.76]], "symbols": "Bi O O Bi O O Sr Sr O O Bi O O Bi Bi O O Bi O O Sr Sr O O Bi O O Bi Te Te Te Te Te Te Te Te Te Te Te Te Te Te Te Te Te Te", "substrate_atoms": 28, "positions_from_the_learned_potential_A": [[2.17, 3.1, 6.6], [0.0, 3.73, 6.89], [2.17, 5.21, 6.94], [4.34, 5.89, 7.02], [2.17, 2.38, 8.49], [0.0, 5.84, 9.03], [0.0, 3.43, 9.65], [2.17, 0.56, 10.18], [2.17, 4.19, 10.8], [0.0, 1.6, 11.34], [2.17, 4.11, 12.82], [0.0, 4.8, 12.96], [2.17, 0.24, 12.97], [4.34, 0.89, 13.26], [0.0, 3.79, 16.15], [2.17, 4.43, 16.43], [0.0, 5.92, 16.44], [2.17, 0.56, 16.59], [4.34, 3.08, 18.06], [2.17, 0.5, 18.59], [2.17, 4.12, 19.23], [4.34, 1.26, 19.77], [4.34, 4.88, 20.34], [2.17, 2.3, 20.93], [4.34, 4.79, 22.36], [2.17, 5.47, 22.46], [4.34, 0.92, 22.5], [2.17, 1.55, 22.82], [4.27, 2.75, 47.16], [2.58, 0.71, 46.25], [4.31, 4.73, 45.15], [2.16, 2.59, 43.22], [0.43, 0.55, 42.22], [2.18, 4.58, 41.2], [0.02, 2.56, 39.36], [2.6, 0.55, 38.35], [0.01, 4.58, 37.32], [2.19, 2.56, 35.48], [0.43, 0.55, 34.47], [2.18, 4.58, 33.44], [0.02, 2.56, 31.6], [2.6, 0.55, 30.59], [4.33, 4.55, 29.58], [2.19, 2.44, 27.67], [0.46, 0.43, 26.58], [2.13, 4.4, 25.66]], "relaxed_positions_A": [[2.17, 3.1, 6.6], [0.0, 3.73, 6.89], [2.17, 5.21, 6.94], [4.34, 5.89, 7.02], [2.17, 2.38, 8.49], [0.0, 5.84, 9.03], [0.0, 3.43, 9.65], [2.17, 0.56, 10.18], [2.17, 4.19, 10.8], [0.0, 1.6, 11.34], [2.17, 4.11, 12.82], [0.0, 4.8, 12.96], [2.17, 0.24, 12.97], [4.34, 0.89, 13.26], [0.0, 3.79, 16.15], [2.17, 4.43, 16.43], [0.0, 5.92, 16.44], [2.17, 0.56, 16.59], [4.34, 3.08, 18.06], [2.17, 0.5, 18.6], [2.17, 4.12, 19.21], [4.34, 1.26, 19.76], [4.34, 4.87, 20.34], [2.17, 2.32, 20.96], [4.34, 4.79, 22.34], [2.17, 5.47, 22.47], [4.34, 0.92, 22.48], [2.17, 1.54, 22.84], [4.28, 2.69, 47.09], [2.6, 0.66, 46.17], [4.33, 4.68, 45.07], [2.17, 2.54, 43.15], [0.45, 0.5, 42.14], [2.2, 4.53, 41.12], [0.03, 2.51, 39.28], [2.62, 0.5, 38.27], [0.03, 4.53, 37.24], [2.2, 2.51, 35.4], [0.45, 0.5, 34.39], [2.2, 4.53, 33.36], [0.03, 2.51, 31.52], [2.62, 0.5, 30.51], [4.35, 4.5, 29.5], [2.18, 2.44, 27.63], [0.41, 0.44, 26.57], [2.11, 4.41, 25.63]], "largest_force_eV_per_A": 0.037}, "run_times": ["structure search with the learned potential PET-MAD and D3 (46 atoms): 123 s on 16 vCPUs (AMD EPYC).", "r²SCAN+rVV10 potentials and edges of a bulk crystal in our DFT code, 2 runs (3 to 14 atoms): 4 to 9 s each on 16 vCPUs (AMD EPYC).", "HSE06 band edges of a bulk crystal in our DFT code, 2 runs (3 to 14 atoms): 7 to 13 s each on 16 vCPUs (AMD EPYC).", "r²SCAN+rVV10 relaxation of a slab in our DFT code, 3 runs (18 to 46 atoms): 34 to 133 s each on 16 vCPUs (AMD EPYC, Intel Xeon).", "r²SCAN+rVV10 single point of a slab in our DFT code, 3 runs (18 to 46 atoms): 15 to 64 s each on 16 vCPUs (AMD EPYC, Intel Xeon)."]}